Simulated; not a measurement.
{"series": "Ordered monolayers: R = undec-10-enyl; bare Cu(111); 5.21 molecules per nm²", "what_changes": "the head", "about": "These values are gathered from the members' own records, and the series may have further members that aren't given here. A pair of members is compared in the methods that have both. The methods disagree on it if two put it in opposite orders, each by more than any stated margin, and it's otherwise too close to tell if one is within that margin. Signs are counted likewise. A percentage is null where the mean size is within the margin. Agreement between methods doesn't show that they're right.", "quantities": [{"quantity": "the energy of the equation, per molecule, in eV", "methods_and_checks": ["Plane-wave PAW DFT in VASP 6.6.1, at 0 K with no vibrations. rev-vdW-DF2 relaxed the structures, and r²SCAN+rVV10, optB88-vdW and BEEF-vdW are single points on those. These calculations missed our marks against measured monolayers, as their changes of work function are off by 69 to 87%, mostly too negative, and their energies are unchecked. A second, harder search of 55 random layers found a packing over 0.1 eV lower for 3 of them, by up to 0.3 eV (16%). It moved their changes of work function, which depend strongly on the packing, by about 0.14 eV (12%) on average, and by up to 1.6 eV."], "members": [{"member": "R–COOH → RCOO* + ½ H₂", "rev-vdW-DF2": -1.41, "r²SCAN+rVV10": -1.66, "optB88-vdW": -1.9, "BEEF-vdW": -0.97}, {"member": "R–PO(OH)₂ → RPO₃H* + ½ H₂", "rev-vdW-DF2": -2.1, "r²SCAN+rVV10": -2.44, "optB88-vdW": -2.61, "BEEF-vdW": -1.3}, {"member": "R–SH → RS* + ½ H₂", "rev-vdW-DF2": -1.92, "r²SCAN+rVV10": -2.2, "optB88-vdW": -2.27, "BEEF-vdW": -1.21}], "agreement": {"margin": 0.1, "all methods": {"on_each_member's_sign": {"agree": 3, "disagree": 0}, "on_each_pair's_order": {"agree": 2, "disagree": 0, "too_close_to_tell": 1}}, "r²SCAN+rVV10 against rev-vdW-DF2": {"on_each_member's_sign": {"agree": 3, "disagree": 0}, "on_each_pair's_order": {"agree": 3, "disagree": 0}, "mean_difference": -0.29, "mean_absolute_difference_as_percent_of_the_mean_size": 16.0, "mean_absolute_difference_in_changes_between_members_as_percent_of_their_mean_size": 13.0}, "optB88-vdW against rev-vdW-DF2": {"on_each_member's_sign": {"agree": 3, "disagree": 0}, "on_each_pair's_order": {"agree": 3, "disagree": 0}, "mean_difference": -0.45, "mean_absolute_difference_as_percent_of_the_mean_size": 24.9, "mean_absolute_difference_in_changes_between_members_as_percent_of_their_mean_size": 23.2}, "BEEF-vdW against rev-vdW-DF2": {"on_each_member's_sign": {"agree": 3, "disagree": 0}, "on_each_pair's_order": {"agree": 2, "disagree": 0, "too_close_to_tell": 1}, "mean_difference": 0.65, "mean_absolute_difference_as_percent_of_the_mean_size": 35.9, "mean_absolute_difference_in_changes_between_members_as_percent_of_their_mean_size": 52.2}}}, {"quantity": "the change of work function, in eV", "methods_and_checks": ["Plane-wave PAW DFT in VASP 6.6.1, at 0 K with no vibrations. rev-vdW-DF2 relaxed the structures, and r²SCAN+rVV10, optB88-vdW and BEEF-vdW are single points on those. These calculations missed our marks against measured monolayers, as their changes of work function are off by 69 to 87%, mostly too negative, and their energies are unchecked. A second, harder search of 55 random layers found a packing over 0.1 eV lower for 3 of them, by up to 0.3 eV (16%). It moved their changes of work function, which depend strongly on the packing, by about 0.14 eV (12%) on average, and by up to 1.6 eV."], "members": [{"member": "R–COOH → RCOO* + ½ H₂", "rev-vdW-DF2": -0.67, "r²SCAN+rVV10": -0.71, "BEEF-vdW": -0.48}, {"member": "R–PO(OH)₂ → RPO₃H* + ½ H₂", "rev-vdW-DF2": -0.71, "r²SCAN+rVV10": -0.73, "optB88-vdW": -0.66, "BEEF-vdW": -0.53}, {"member": "R–SH → RS* + ½ H₂", "rev-vdW-DF2": -1.11, "r²SCAN+rVV10": -1.15, "optB88-vdW": -1.08, "BEEF-vdW": -0.94}]}]}